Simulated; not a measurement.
{"formula": "SrOsO4", "space_group": "Pbcm", "property": "magnetic ground state among collinear orders", "method": {"name": "r²SCAN", "program": "dft", "known_error": "On oxides and halides that come out as metals without a U in our tests, it told rightly whether a magnet has a net moment or is an antiferromagnet in 25 of 44, and gave moments to 32 of 38 that have no magnetic order. Its competing phases and elements may have used any of our builds. Put on one zero, their energies agreed within 0.13 meV per atom in nine of ten, but about one magnetic run in fifty ended in another state."}, "notes": ["The moments are spins alone, and a site's is that within a sphere whose radius is about 0.4 of its atom's shortest bond. That holds only a third to three quarters of a 4d or 5d ion's spin.", "A label such as O3 counts that element's sites, in the structure's order.", "The values with spin–orbit coupling rest on a further run, with no atom moved and the spins started along c. All the others leave it out.", "Without a U, r²SCAN can turn an insulating oxide or halide with moments into a metal.", "The magnetic orders were compared without spin–orbit coupling, which is strong on Os, and can change which is lowest.", "r²SCAN can give a metal moments that are too large, or that the real one lacks, and can choose the wrong order."], "caution": "Some of these results are doubtful; see the notes after them.", "structure": {"cell": {"a": 5.446, "b": 7.441, "c": 7.393}, "sites": [["Sr", "4d", 0.4734, 0.19, 0.25], ["Os", "4a", 0, 0, 0], ["O", "4c", 0.138, 0.25, 0], ["O", "4d", 0.1093, 0.5224, 0.25], ["O", "8e", 0.3025, 0.5781, 0.5723]], "relaxed_in": "r²SCAN", "starting_structure": "a guess, made by putting other elements into another crystal's structure, and relaxing or resizing it with learned potentials"}, "values": {"magnetic_order": "antiferromagnetic", "kind_of_order_is_decided_in_this_method": true, "net_moment_μB_per_formula_unit": 0.0, "site_moments_μB": {"Os": [0.65, -0.65], "O3": [0.11, -0.11]}, "with_spin_orbit": {"sizes_of_spin_moments_μB": {"Os": 0.58}}, "without_it_on_the_same_k_points": {"sizes_of_spin_moments_μB": {"Os": 0.65}}, "list_of_orders": [{"order": "the ground state's order (spins opposed in all of the Os–Os pairs at 3.72 Å, none at 5.42 Å and none at 7.42 Å)", "energy_meV_per_magnetic_atom": -45}, {"order": "spins opposed in all of the Os–Os pairs at 3.72 Å, all at 5.42 Å and none at 7.42 Å", "energy_meV_per_magnetic_atom": -32}, {"order": "spins opposed in 3/4 of the Os–Os pairs at 3.72 Å, none at 5.42 Å and all at 7.42 Å", "energy_meV_per_magnetic_atom": -25}, {"order": "spins opposed in half of the Os–Os pairs at 3.72 Å, none at 5.42 Å and none at 7.42 Å (0.2 to 0.7 μB on Os)", "energy_meV_per_magnetic_atom": -25}, {"order": "parallel spins", "energy_meV_per_magnetic_atom": 0}]}, "ground_state": {"method": "r²SCAN", "program": "dft", "energy_above_hull_meV_per_atom": 1}, "notes_on_the_results": {"notes": ["By their coarse meshes of k-points, the list's energies can be several meV off.", "Learned potentials relaxed some other structures of this formula and put them higher, and DFT didn't calculate them, so one may still be lower.", "Spins are opposed in all of the Os–Os pairs at 3.70 Å and in all at 3.72 Å. The spins form alternating (011) layers, 2.6 Å apart. The pairs that O bridges at over 140° are Os–O–Os at 3.70 Å (143°), all opposed.", "This is the lowest state found from 20 collinear starts. The list's distances and energies, per Os, are from rougher runs with fewer k-points, on the structure relaxed from parallel spins. With the two compared states relaxed and with the full k-points, this state lies 53 meV per Os below parallel spins. The list leaves out further states, from −15.6 up."]}}